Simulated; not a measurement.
{"property": "nucleation of a metal on a surface: a small cluster, flat against heaped", "metal": "Pt", "atoms": 2, "substrate": "monolayer WSe₂", "series": ["Pt clusters on monolayer WSe₂, by the number of atoms", "Clusters of 2 atoms on monolayer WSe₂, by the metal", "Clusters of 2 Pt atoms, by the substrate"], "slab": "It's one free-standing layer. Its cell has 48 atoms.", "method": "Plane-wave PAW DFT, with a dipole correction, a 2×2 k-mesh and 0.03 eV of Gaussian smearing, from which the energies are extrapolated to none. r²SCAN+rVV10 (cutoff 570 eV) chose the structures. PBEsol (420 eV) and rev-vdW-DF2 (420 eV) relaxed those again wherever they give a value, with no wider search. Each of these has its own lattice constant. HSE06+D3(BJ) (420 eV) gives single points on r²SCAN+rVV10's structures. In the DFT code each final energy had a search for lower electronic states with collinear spins, which doesn't try every magnetic order. There is no spin–orbit, zero-point or thermal term, and no vibrations were calculated. The free atom is in each method's lowest state, which needn't be the real atom's.", "search": "The learned potentials PET-MAD-S v1.6.0 and PET-OMat-S v1.0.0 (with D3) and a third one relaxed 350 random, grown and altered starts, and any that split or came within 4.3 Å of its periodic image was dropped. r²SCAN+rVV10 at 450 eV on a 1×1 k-mesh shifted off Γ began to relax 15 of their low structures, and went on with 7, of which 3 had the full settings. A potential also chose some of the relaxations' steps, but every structure here ends on DFT's own forces (at most 0.06 eV/Å, or 0.08 in the other relaxed methods).", "definitions": "A cluster is heaped if an atom sits on top of others, or stands over 1.2 Å above one and clearly further from the slab, so an upright one counts. Any other is called flat, and can be tilted, puckered or even three-dimensional. Either may be a saddle. One under which a bond of the slab has parted counts apart, as reacted. Reactions, alloying and defects weren't searched for. But for their difference, the energies are of the lower of flat and heaped, and a positive binding is a gain.", "known_errors": "This method missed our own marks against measurements. In r²SCAN+rVV10, dimers' binding on metals had a median error of 47% (0.09 eV; always guessing the measured median gives 34%), too strong in 6 of 14, with the right sign in 10 of 11 changes over 0.1 eV. Lone atoms' binding, nearly all on metals, had a median error of 26% (0.53 eV; always guessing the measured median gives 15%), too strong in 21 of 26, with the right sign in 48 of 62 changes over 0.1 eV. Whether the flat cluster of six is the lower gave the observed wetting in 50 of 59 pairs, and wrongly said 'wets' in 9 and 'does not wet' in 0, while guessing that metals alone are wetted gets 50. No nitride, silica or passivated face was among these. A search of twice the effort from another seed, on 25 random pairs of this sort, ended over 0.1 eV lower for 8 of 129 structures and as much higher for 1 (by at most 1.2 eV, or 11% of that one's binding against free atoms). It found 6 forms that the first hadn't, and missed 3. With a denser mesh (and a metal one layer thicker) or a wider sheet, the binding per atom of 12 clusters of four against free atoms moved by at most 0.09 eV (2%). Heaped less flat moved by at most 0.11 eV (10% of its mean size), but for one case whose new search missed the lowest heap, by 2.0 eV.", "doubts": ["Some of these results are doubtful; see the notes after them."], "note": "Its flat form's atoms differ in height by 0.9 Å, so that form isn't a level layer.", "energies_eV": {"heaped less flat, for the whole cluster (positive if flat is lower)": {"r²SCAN+rVV10": 0.17, "PBEsol": 0.33, "rev-vdW-DF2": 0.2, "HSE06+D3(BJ)": 0.61}, "binding per atom, against lone adatoms": {"r²SCAN+rVV10": 0.23, "PBEsol": 0.13, "rev-vdW-DF2": 0.23, "HSE06+D3(BJ)": 0.13}, "binding of the last atom, against a lone adatom": {"r²SCAN+rVV10": 0.45, "PBEsol": 0.26, "rev-vdW-DF2": 0.46, "HSE06+D3(BJ)": 0.27}, "energy per atom over the bulk metal": {"r²SCAN+rVV10": 3.21, "PBEsol": 3.11, "rev-vdW-DF2": 3.0}, "binding per atom, against free atoms": {"r²SCAN+rVV10": 2.9, "PBEsol": 3.31, "rev-vdW-DF2": 2.9, "HSE06+D3(BJ)": 2.83}}, "agreement_on_the_sign": {"heaped less flat, for the whole cluster (positive if flat is lower)": "all 4 methods agree", "binding per atom, against lone adatoms": "all 4 methods agree"}, "structures_in_r²SCAN+rVV10": {"surface_cell_ang": [[13.2, 0.0], [6.6, 11.43]], "flat": {"shape": "a line", "raised_atoms": 0, "distances_between_neighbours_ang": [2.64], "each_atom's_nearest_in_the_slab_ang": ["Se 2.37, Se 2.43, Se 2.43", "Se 2.29"], "heights_over_the_clean_slab's_highest_atom_but_H_ang": [1.28, 2.17], "largest_move_of_a_slab_atom_but_H_ang": 0.18, "bader_charge_e": -0.35, "atoms'_Hirshfeld_moments_muB": [0.0, 0.0], "moment_of_the_cell_muB": 0.0, "highest_filled_and_lowest_empty_level_on_the_mesh_from_the_vacuum_eV": [-4.93, -3.98], "binding_within_the_cluster_lifted_off_and_frozen_eV": 2.9, "binding_of_that_frozen_cluster_to_the_slab_eV": 2.89, "distance_to_its_periodic_image_ang": 11.1, "atoms_from_its_middle_ang": ["Pt 0.01 1.24 -0.44", "Pt -0.01 -1.24 0.44"], "nearest_slab_atoms_ang": ["Se 0.00 -0.71 -1.79", "Se 1.78 2.40 -1.64", "Se -1.77 2.40 -1.65", "W 0.00 1.39 -3.32"]}, "heaped": {"shape": "a line", "raised_atoms": 1, "distances_between_neighbours_ang": [2.35], "each_atom's_nearest_in_the_slab_ang": ["Se 4.24", "Se 2.47, Se 2.47, Se 2.48"], "heights_over_the_clean_slab's_highest_atom_but_H_ang": [3.8, 1.45], "largest_move_of_a_slab_atom_but_H_ang": 0.16, "bader_charge_e": -0.24, "atoms'_Hirshfeld_moments_muB": [1.2, 0.5], "moment_of_the_cell_muB": 2.0, "highest_filled_and_lowest_empty_level_on_the_mesh_from_the_vacuum_eV": [-5.39, -4.64], "binding_within_the_cluster_lifted_off_and_frozen_eV": 3.66, "binding_of_that_frozen_cluster_to_the_slab_eV": 1.96, "distance_to_its_periodic_image_ang": 13.2, "atoms_from_its_middle_ang": ["Pt -0.01 0.04 1.18", "Pt 0.01 -0.04 -1.18"], "nearest_slab_atoms_ang": ["Se -1.77 0.98 -2.56", "Se 1.79 0.97 -2.56", "Se 0.01 -2.10 -2.56", "W 0.01 -0.05 -4.17"]}}, "states_in_HSE06+D3(BJ)": {"flat": {"moment_of_the_cell_muB": 0.0, "highest_filled_and_lowest_empty_level_on_the_mesh_from_the_vacuum_eV": [-5.21, -3.62]}, "heaped": {"moment_of_the_cell_muB": 2.0, "highest_filled_and_lowest_empty_level_on_the_mesh_from_the_vacuum_eV": [-5.55, -4.25]}, "clean slab": {"band_edges_from_the_vacuum_on_a_3x3_mesh_through_Gamma_eV": [-5.48, -3.44]}, "D3's_part_of_heaped_less_flat_which_can_jump_with_coordination_eV": 0.33}, "lone_adatom": {"binding_against_the_free_atom_eV": {"r²SCAN+rVV10": 2.67, "PBEsol": 3.18, "rev-vdW-DF2": 2.67, "HSE06+D3(BJ)": 2.69}, "in_r²SCAN+rVV10": {"each_atom's_nearest_in_the_slab_ang": ["Se 2.39, Se 2.39, Se 2.39"], "heights_over_the_clean_slab's_highest_atom_but_H_ang": [1.21], "largest_move_of_a_slab_atom_but_H_ang": 0.21, "bader_charge_e": -0.17, "atoms'_Hirshfeld_moments_muB": [0.0], "moment_of_the_cell_muB": 0.0, "highest_filled_and_lowest_empty_level_on_the_mesh_from_the_vacuum_eV": [-5.28, -3.66]}}, "free_atom's_unpaired_electrons": {"r²SCAN+rVV10": 2.0, "PBEsol": 2.0, "rev-vdW-DF2": 2.0, "HSE06+D3(BJ)": 2.0}, "bulk_metal_cohesive_energy_eV": {"r²SCAN+rVV10": 6.11, "PBEsol": 6.41, "rev-vdW-DF2": 5.9}, "clean_slab_in_r²SCAN+rVV10": {"band_edges_from_the_vacuum_on_a_3x3_mesh_through_Gamma_eV": [-5.35, -3.64]}, "notes_on_the_results": {"doubts": ["The program questioned the state or energy of the free atom in PBEsol (fractionally_occupied_shell) and the free atom in rev-vdW-DF2 (fractionally_occupied_shell)."]}, "run_times": ["relaxations with a learned potential, and not DFT, 6 runs (49 to 50 atoms): 1 to 9 s each on one shared H100.", "search for a cluster's structures on the learned potential PET-MAD-S v1.6.0, 2 runs (49 to 50 atoms): 96 to 138 s each on 8 vCPUs (AMD EPYC).", "search for a cluster's structures on the learned potential PET-OMat-S v1.0.0, 2 runs (49 to 50 atoms): 126 to 206 s each on 8 vCPUs (AMD EPYC).", "r²SCAN+rVV10 points of a first look at a cluster, in the DFT code, 7 runs (49 to 50 atoms): 122 to 206 s each on 8 vCPUs (AMD EPYC, Intel Xeon).", "r²SCAN+rVV10 points of a first look at a cluster (first steps chosen on PET-MAD-S v1.6.0, corrected to them), in the DFT code, 2 runs (50 atoms): 135 to 165 s each on 8 vCPUs (AMD EPYC, Intel Xeon).", "r²SCAN+rVV10 points of a first look at a cluster (first steps chosen on PET-OMat-S v1.0.0, corrected to them), in the DFT code, 11 runs (49 to 50 atoms): 143 to 228 s each on 8 vCPUs (AMD EPYC, Intel Xeon).", "r²SCAN+rVV10 points that relax a cluster, in the DFT code, 2 runs (49 to 50 atoms): 35 to 43 s each on 8 vCPUs (AMD EPYC).", "r²SCAN+rVV10 points that relax a cluster (first steps chosen on PET-OMat-S v1.0.0, corrected to them), in the DFT code, 5 runs (50 atoms): 141 to 734 s each on 8 vCPUs (AMD EPYC).", "r²SCAN+rVV10 points that relax a cluster, with the search for lower states, in the DFT code, 3 runs (49 to 50 atoms): 423 to 708 s each on 16 vCPUs (AMD EPYC).", "r²SCAN+rVV10 points that relax a cluster, with the search for lower states (first steps chosen on PET-OMat-S v1.0.0, corrected to them), in the DFT code (50 atoms): 833 s on 16 vCPUs (AMD EPYC).", "PBEsol points that relax a cluster, with the search for lower states, in the DFT code, 2 runs (49 to 50 atoms): 83 to 149 s each on 16 vCPUs (AMD EPYC).", "rev-vdW-DF2 points that relax a cluster, with the search for lower states, in the DFT code, 2 runs (49 to 50 atoms): 101 to 167 s each on 16 vCPUs (AMD EPYC).", "HSE06+D3(BJ) single point of a cluster on its slab, with the search for lower states, in the DFT code, 2 runs (50 atoms): 44 to 71 s each on one H200.", "r²SCAN+rVV10 single points of a cluster lifted off its slab, with the search for lower states, in the DFT code, 2 runs (2 atoms): 61 to 120 s each on 8 vCPUs (AMD EPYC).", "PBEsol points that relax a cluster, with the search for lower states (first steps chosen on PET-OMat-S v1.0.0, corrected to them), in the DFT code (50 atoms): 267 s on 16 vCPUs (AMD EPYC).", "rev-vdW-DF2 points that relax a cluster, with the search for lower states (first steps chosen on PET-OMat-S v1.0.0, corrected to them), in the DFT code (50 atoms): 362 s on 16 vCPUs (AMD EPYC).", "r²SCAN+rVV10 scan of a sheet's lattice constant in the DFT code (3 atoms): 15 s on 8 vCPUs (AMD EPYC).", "r²SCAN+rVV10 relaxation of a clean slab (48 atoms): 223 s on 16 vCPUs (AMD EPYC).", "test of whether clusters break a slab's bonds, on the learned potential PET-MAD-S v1.6.0 (52 atoms): 76 s on 4 vCPUs (AMD EPYC).", "test of whether clusters break a slab's bonds, on the learned potential PET-OMat-S v1.0.0 (52 atoms): 55 s on 4 vCPUs (AMD EPYC).", "drawing of a cluster's random starts, 14 runs (49 to 54 atoms): 1 to 3 s each on 4 vCPUs (AMD EPYC).", "PBEsol scan of a sheet's lattice constant in the DFT code (3 atoms): 18 s on 8 vCPUs (AMD EPYC).", "PBEsol relaxation of a clean slab, 2 runs (48 atoms): 10 to 51 s each on 16 vCPUs (AMD EPYC).", "rev-vdW-DF2 scan of a sheet's lattice constant in the DFT code (3 atoms): 22 s on 8 vCPUs (AMD EPYC).", "rev-vdW-DF2 relaxation of a clean slab, 2 runs (48 atoms): 14 to 85 s each on 16 vCPUs (AMD EPYC).", "HSE06+D3(BJ) single point of a cluster on its slab, with the search for lower states, in the DFT code (49 atoms): 42 s on one H100.", "r²SCAN+rVV10 single point of a clean slab, with the search for lower states, in the DFT code (48 atoms): 239 s on 16 vCPUs (AMD EPYC).", "r²SCAN+rVV10 states of a free atom in the DFT code (1 atoms): 323 s on 8 vCPUs (AMD EPYC).", "r²SCAN+rVV10 relaxation of a bulk metal in the DFT code (1 atoms): 10 s on 8 vCPUs (AMD EPYC).", "r²SCAN+rVV10 single point of a clean slab, for its band edges, in the DFT code (48 atoms): 7 s on one H200.", "PBEsol single point of a clean slab, with the search for lower states, in the DFT code (48 atoms): 54 s on 16 vCPUs (AMD EPYC).", "PBEsol states of a free atom in the DFT code (1 atoms): 16 s on 8 vCPUs (AMD EPYC).", "PBEsol relaxation of a bulk metal in the DFT code (1 atoms): 7 s on 8 vCPUs (AMD EPYC).", "rev-vdW-DF2 single point of a clean slab, with the search for lower states, in the DFT code (48 atoms): 63 s on 16 vCPUs (AMD EPYC).", "rev-vdW-DF2 states of a free atom in the DFT code (1 atoms): 41 s on 8 vCPUs (AMD EPYC).", "rev-vdW-DF2 relaxation of a bulk metal in the DFT code (1 atoms): 9 s on 8 vCPUs (AMD EPYC).", "HSE06+D3(BJ) single point of a clean slab, with the search for lower states, in the DFT code (48 atoms): 40 s on one H200.", "HSE06+D3(BJ) states of a free atom in the DFT code (1 atoms): 63 s on 8 vCPUs (AMD EPYC).", "HSE06+D3(BJ) single point of a clean slab, for its band edges, in the DFT code (48 atoms): 12 s on one H200."]}